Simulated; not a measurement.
{"material": "R-3m As(0001) on Pm-3m SrTiO₃(100)", "family": "metals on semiconductors and insulators", "design": {"substrate": "SrTiO3", "film": "As", "fit": 1}, "method": "One abrupt interface between two stoichiometric slabs in vacuum, at 0 K, with the film strained to the substrate. Indices are on the axes of each space group's standard setting. Each crystal was relaxed beforehand in r²SCAN+rVV10 in VASP. The learned potential PET-MAD ranked its faces and endings, and with D3 chose the arrangement, and but for magnetic metals and some other magnets set the film's thinning and inner displacements and each slab's far face, which DFT holds as they are. r²SCAN+rVV10 in our DFT code (PAW, 480 eV, dipole correction) relaxed up to 6 Å on each side of the interface, and the same atoms of each slab alone, for up to three pairs of endings. The values are those of the pair with the highest work of separation less the cost of its two cuts, which is the potential's less what the bare slabs gain in DFT. Band edges are those of the unstrained bulk crystals in HSE06, plus any spin–orbit shift from r²SCAN in VASP, lined up by the atoms' potentials in each slab's middle, and followed to the interface along any field there.", "check_against_measurements": {"summary": "The barriers were compared with published measurements on 249 pairs, whatever face was measured and with a pair's two barriers related by its measured gap, and were 0.45 eV off for electrons and 0.53 for holes (root mean square), with the largest misses on wide gaps. Their differences between two substrates under one metal beat predicting none, though for electrons only narrowly without the gaps of over 5 eV, but those between two metals on one substrate didn't: they were 0.44 eV off against 0.38, though 70% of those measured at 0.2 eV or more had the right sign. The works were compared with those of 62 pairs, mostly from liquid drops on ceramics or glass and then raised by 28% (the median by which the solid metals' calculated surface energies exceed their liquids' measured surface tensions), and were 0.76 J/m² too high on average, most of all on nitrides, SiC and diamond, and their differences were worse than predicting none (1.04 against 0.54 J/m²). The dipole is unchecked. Where two metals' barriers were calculated to differ by 0.65 eV or more, the measured difference was typically a third of that, so a ranking of metals is the calculation's, and may not hold in real contacts. The 25 electron barriers that were calculated at 0.6 eV or less, with 1.5 eV or more for holes, were 0.5 eV too low on average. About a fifth of the library was added after this comparison: most of its magnets, ordered alloys and semimetals, every crystal of over 24 atoms, and those with Pr, Nd or a noble gas. Eleven electron barriers with those metals, seven of them Cr's, were then 0.77 eV off, or 0.43 without Cr on BN, which was 2.2 eV too low. Three more were stopped unfinished.", "properties": {"electron barrier": {"bar": "missed, with an error in a change of substrate of 0.63 eV, against a bar of 0.40 and 1.31 for predicting no change", "least_change_taken_as_resolved": "0.65 eV"}, "hole barrier": {"bar": "missed, with an error in a change of substrate of 0.80 eV, against a bar of 0.40 and 1.71 for predicting no change", "least_change_taken_as_resolved": "0.8 eV"}}, "failed": {"a barrier's change between two metals on one substrate": "an error of 0.44 eV, against a bar of 0.40 and 0.38 for predicting no change", "work of separation": "an error in a change of 1.04 J/m², against a bar of 0.45 and 0.54 for predicting no change"}}, "known_limit": "Against measurements of liquid metals on crystals with a gap, this method's works of separation did worse than predicting no change. They are those of ideal, clean faces, and can be many times the measured ones, above all on diamond, SiC and nitrides.", "warnings": ["Nothing tests how far the two crystals would react in time, or whether this interface could be grown. Other faces, endings or oxygen contents can give very different values."], "caution": "Some of these results are doubtful; see the notes after them.", "substrate": {"formula": "SrTiO3", "space_group": "Pm-3m", "lattice_lengths_A": [3.902, 3.902, 3.902], "face": "(100)", "cells_in_the_ending": 1, "outer_planes_before_relaxing": "TiO₂, SrO at 2.0 Å", "on_the_relaxed_bare_face": "each element's outermost atom lies at a depth of 0.0 Å for O, 0.1 Å for Ti and 1.8 Å for Sr", "hse06_gap_eV": 3.34, "r2scan_rvv10_gap_without_spin_orbit_coupling_eV": 2.27, "spin_orbit_coupling_included": true, "bare_ionisation_energy_eV": 7.16, "bare_electron_affinity_eV": 3.82}, "film": {"formula": "As", "space_group": "R-3m", "lattice_lengths_A": [3.765, 3.765, 10.711], "face": "(0001)", "cells_in_the_ending": 1, "outer_planes_before_relaxing": "As, As at 1.3 Å", "note": "The lattice lengths are the unstrained crystal's, and the bare levels the strained film's.", "bare_work_function_eV": 4.62}, "fit": "6 cells of As(0001) on 5 of SrTiO₃(100), with [1-210] along [010], in 76.1 Å² and 173 atoms; the film is strained by +3.6% and −0.3% in the plane and −3.5% along its normal", "values": {"electron_barrier_eV": 0.92, "hole_barrier_eV": 2.41, "work_of_separation_J_per_m2": 0.4, "shortest_distance_across_A": 3.02, "interface_dipole_eV": -0.12}, "standard_errors": {"electron_barrier_eV": 0.81, "hole_barrier_eV": 0.81, "interface_dipole_eV": 0.47, "shortest_distance_across_A": 0.09}, "definitions": {"electron_barrier_eV": "The substrate's conduction edge less the Fermi level.", "hole_barrier_eV": "The Fermi level less the substrate's valence edge.", "work_of_separation_J_per_m2": "The energy to part the interface into two relaxed slabs, with the film still strained.", "shortest_distance_across_A": "The shortest distance between an atom of the substrate and one of the film.", "interface_dipole_eV": "How far joining raises the film's levels against the substrate's, from where a common vacuum level puts them.", "standard_errors": "Rough allowances for tied endings, a field in a slab, charge in r²SCAN's bands or a semimetal's gap on the k-mesh. They aren't statistical, and leave out the method's own error."}, "search": ["the learned potential PET-MAD, with D3's dispersion, relaxed 32 placings of 2 pairs of endings, and has a work of separation of 0.42 J/m² for this one", "SrTiO₃ ends, before relaxing and in one cell of its face, in TiO₂, SrO at 2.0 Å", "As ends, before relaxing and in one cell of its face, in As, As at 1.3 Å"], "other_endings": ["in the same DFT with SrTiO₃ ending in SrO, TiO₂ at 2.0 Å, which ranks 0.01 J/m² behind: electron barrier 2.55 eV, hole barrier 0.79 eV, dipole +0.81 eV and work of separation 0.40 J/m², with a bare ionisation energy of 4.60 eV for SrTiO₃ and As–O nearest across (its joined cell's furthest atom, of Sr, moved 0.21 Å; less sure, for a field in a slab and states deep in a bare slab's gap)", "another pair of endings ties with the first, in this ranking or in the potential's alone, so its values could have come first"], "bonding": "shortest distance across 3.02 Å (As–Ti, the film's atom first); contacts within 1.17 times their covalent radii and 0.7 Å of both atoms' shortest: As–Ti 3.9 per nm² at 3.02–3.09 Å", "structure": {"cell_A": [[3.902, 0.0, 0.0], [0.0, 19.51, 0.0], [0.0, 0.0, 46.08]], "symbols": "Sr O Ti O O Sr O Ti O O Sr O Ti O O Sr O Ti O O Sr O Ti O O Sr O Ti O O Sr O Ti O O Sr O Ti O O Sr O Ti O O Sr O Ti O O Sr O Ti O O Sr O Ti O O Sr O Ti O O Sr O Ti O O Sr O Ti O O Sr O Ti O O Sr O Ti O O Sr O Ti O O Sr O Ti O O Sr O Ti O O Sr O Ti O O Sr O Ti O O Sr O Ti O O Sr O Ti O O Sr O Ti O O As As As As As As As As As As As As As As As As As As As As As As As As As As As As As As As As As As As As As As As As As As As As As As As As", "substrate_atoms": 125, "positions_from_the_learned_potential_A": [[0.0, 0.0, 7.19], [1.95, 1.95, 6.98], [1.95, 1.95, 8.88], [3.9, 1.95, 8.93], [1.95, 19.51, 8.93], [0.0, 0.0, 10.93], [1.95, 1.95, 10.89], [1.95, 1.95, 12.83], [0.0, 1.95, 12.83], [1.95, 0.0, 12.83], [0.0, 0.0, 14.78], [1.95, 1.95, 14.78], [1.95, 1.95, 16.73], [0.0, 1.95, 16.73], [1.95, 0.0, 16.73], [0.0, 0.0, 18.68], [1.95, 1.95, 18.68], [1.91, 1.98, 20.61], [0.02, 1.94, 20.63], [1.97, 19.5, 20.62], [3.86, 0.03, 22.65], [1.99, 1.94, 22.58], [1.9, 2.01, 24.45], [0.07, 1.91, 24.5], [1.97, 19.45, 24.49], [0.0, 3.9, 7.19], [1.95, 5.85, 6.98], [1.95, 5.85, 8.88], [3.9, 5.85, 8.93], [1.95, 3.9, 8.93], [0.0, 3.9, 10.93], [1.95, 5.85, 10.89], [1.95, 5.85, 12.83], [0.0, 5.85, 12.83], [1.95, 3.9, 12.83], [0.0, 3.9, 14.78], [1.95, 5.85, 14.78], [1.95, 5.85, 16.73], [0.0, 5.85, 16.73], [1.95, 3.9, 16.73], [0.0, 3.9, 18.68], [1.95, 5.85, 18.68], [1.91, 5.88, 20.6], [0.02, 5.84, 20.62], [1.97, 3.89, 20.61], [3.88, 3.91, 22.66], [1.96, 5.79, 22.57], [1.87, 5.91, 24.4], [0.03, 5.82, 24.5], [2.01, 3.85, 24.53], [0.0, 7.81, 7.19], [1.95, 9.75, 6.98], [1.95, 9.76, 8.88], [3.9, 9.75, 8.93], [1.95, 7.8, 8.93], [0.0, 7.8, 10.93], [1.95, 9.75, 10.89], [1.95, 9.76, 12.83], [0.0, 9.76, 12.83], [1.95, 7.8, 12.83], [0.0, 7.8, 14.78], [1.95, 9.76, 14.78], [1.95, 9.76, 16.73], [0.0, 9.76, 16.73], [1.95, 7.8, 16.73], [0.0, 7.8, 18.68], [1.95, 9.76, 18.68], [1.94, 9.79, 20.6], [0.01, 9.73, 20.62], [1.97, 7.79, 20.64], [3.88, 7.84, 22.66], [1.95, 9.77, 22.57], [2.0, 9.83, 24.41], [3.88, 9.71, 24.5], [1.94, 7.76, 24.43], [0.0, 11.71, 7.19], [1.95, 13.65, 6.98], [1.95, 13.66, 8.88], [3.9, 13.65, 8.93], [1.95, 11.7, 8.93], [0.0, 11.71, 10.93], [1.95, 13.66, 10.89], [1.95, 13.66, 12.83], [0.0, 13.66, 12.83], [1.95, 11.71, 12.83], [0.0, 11.71, 14.78], [1.95, 13.66, 14.78], [1.95, 13.66, 16.73], [0.0, 13.66, 16.73], [1.95, 11.71, 16.73], [0.0, 11.71, 18.68], [1.95, 13.66, 18.68], [1.92, 13.69, 20.61], [0.02, 13.64, 20.63], [1.97, 11.69, 20.62], [0.01, 11.75, 22.66], [2.0, 13.65, 22.58], [1.9, 13.74, 24.45], [0.07, 13.63, 24.5], [1.99, 11.67, 24.5], [0.0, 15.61, 7.19], [1.95, 17.56, 6.98], [1.95, 17.56, 8.88], [3.9, 17.56, 8.93], [1.95, 15.61, 8.93], [0.0, 15.61, 10.93], [1.95, 17.56, 10.89], [1.95, 17.56, 12.83], [0.0, 17.56, 12.83], [1.95, 15.61, 12.83], [0.0, 15.61, 14.78], [1.95, 17.56, 14.78], [1.95, 17.56, 16.73], [0.0, 17.56, 16.73], [1.95, 15.61, 16.73], [0.0, 15.61, 18.68], [1.95, 17.56, 18.68], [1.91, 17.59, 20.61], [0.01, 17.54, 20.61], [1.97, 15.59, 20.61], [3.86, 15.64, 22.63], [1.94, 17.53, 22.54], [1.82, 17.62, 24.41], [3.89, 17.53, 24.39], [1.98, 15.59, 24.5], [2.74, 5.41, 39.1], [0.79, 4.35, 37.83], [2.74, 3.3, 35.62], [2.74, 5.49, 34.36], [0.79, 4.39, 32.17], [2.73, 3.33, 30.92], [2.73, 5.56, 28.75], [0.76, 4.55, 27.44], [0.79, 2.16, 39.1], [2.74, 1.1, 37.83], [0.79, 0.05, 35.62], [0.79, 2.23, 34.36], [2.74, 1.14, 32.17], [0.81, 0.07, 30.92], [0.75, 2.35, 28.64], [2.69, 1.35, 27.34], [2.74, 18.42, 39.1], [0.79, 17.35, 37.83], [2.74, 16.31, 35.62], [2.74, 18.49, 34.36], [0.79, 17.4, 32.17], [2.73, 16.33, 30.91], [2.85, 18.6, 28.48], [0.95, 17.5, 27.26], [0.79, 15.17, 39.1], [2.74, 14.1, 37.83], [0.79, 13.05, 35.62], [0.79, 15.24, 34.36], [2.74, 14.14, 32.17], [0.8, 13.08, 30.91], [0.76, 15.28, 28.46], [2.65, 14.11, 27.3], [2.74, 11.92, 39.1], [0.79, 10.85, 37.83], [2.74, 9.8, 35.62], [2.74, 11.99, 34.36], [0.79, 10.89, 32.17], [2.74, 9.82, 30.92], [2.73, 12.0, 28.66], [0.81, 10.9, 27.43], [0.79, 8.66, 39.1], [2.74, 7.6, 37.83], [0.79, 6.55, 35.62], [0.79, 8.74, 34.36], [2.74, 7.64, 32.17], [0.79, 6.57, 30.92], [0.81, 8.78, 28.77], [2.77, 7.73, 27.49]], "relaxed_positions_A": [[0.0, 0.0, 7.19], [1.95, 1.95, 6.98], [1.95, 1.95, 8.88], [3.9, 1.95, 8.93], [1.95, 19.51, 8.93], [0.0, 0.0, 10.93], [1.95, 1.95, 10.89], [1.95, 1.95, 12.83], [0.0, 1.95, 12.83], [1.95, 0.0, 12.83], [0.0, 0.0, 14.78], [1.95, 1.95, 14.78], [1.95, 1.95, 16.73], [0.0, 1.95, 16.73], [1.95, 0.0, 16.73], [0.0, 0.0, 18.68], [1.95, 1.95, 18.68], [1.92, 1.97, 20.62], [0.02, 1.95, 20.62], [1.96, 19.51, 20.62], [3.87, 0.02, 22.67], [1.99, 1.94, 22.58], [1.91, 2.0, 24.45], [0.06, 1.92, 24.49], [1.96, 19.46, 24.5], [0.0, 3.9, 7.19], [1.95, 5.85, 6.98], [1.95, 5.85, 8.88], [3.9, 5.85, 8.93], [1.95, 3.9, 8.93], [0.0, 3.9, 10.93], [1.95, 5.85, 10.89], [1.95, 5.85, 12.83], [0.0, 5.85, 12.83], [1.95, 3.9, 12.83], [0.0, 3.9, 14.78], [1.95, 5.85, 14.78], [1.95, 5.85, 16.73], [0.0, 5.85, 16.73], [1.95, 3.9, 16.73], [0.0, 3.9, 18.68], [1.95, 5.85, 18.68], [1.93, 5.87, 20.6], [0.01, 5.85, 20.62], [1.97, 3.9, 20.61], [3.88, 3.91, 22.68], [1.95, 5.8, 22.58], [1.89, 5.91, 24.41], [0.01, 5.83, 24.5], [2.0, 3.85, 24.52], [0.0, 7.81, 7.19], [1.95, 9.75, 6.98], [1.95, 9.76, 8.88], [3.9, 9.75, 8.93], [1.95, 7.8, 8.93], [0.0, 7.8, 10.93], [1.95, 9.75, 10.89], [1.95, 9.76, 12.83], [0.0, 9.76, 12.83], [1.95, 7.8, 12.83], [0.0, 7.8, 14.78], [1.95, 9.76, 14.78], [1.95, 9.76, 16.73], [0.0, 9.76, 16.73], [1.95, 7.8, 16.73], [0.0, 7.8, 18.68], [1.95, 9.76, 18.68], [1.94, 9.78, 20.6], [0.01, 9.74, 20.62], [1.96, 7.79, 20.64], [3.89, 7.83, 22.67], [1.94, 9.77, 22.58], [2.0, 9.82, 24.41], [3.88, 9.72, 24.5], [1.94, 7.76, 24.44], [0.0, 11.71, 7.19], [1.95, 13.65, 6.98], [1.95, 13.66, 8.88], [3.9, 13.65, 8.93], [1.95, 11.7, 8.93], [0.0, 11.71, 10.93], [1.95, 13.66, 10.89], [1.95, 13.66, 12.83], [0.0, 13.66, 12.83], [1.95, 11.71, 12.83], [0.0, 11.71, 14.78], [1.95, 13.66, 14.78], [1.95, 13.66, 16.73], [0.0, 13.66, 16.73], [1.95, 11.71, 16.73], [0.0, 11.71, 18.68], [1.95, 13.66, 18.68], [1.93, 13.68, 20.62], [0.02, 13.64, 20.62], [1.96, 11.7, 20.62], [0.01, 11.75, 22.67], [1.99, 13.65, 22.58], [1.9, 13.73, 24.45], [0.07, 13.63, 24.49], [1.98, 11.68, 24.5], [0.0, 15.61, 7.19], [1.95, 17.56, 6.98], [1.95, 17.56, 8.88], [3.9, 17.56, 8.93], [1.95, 15.61, 8.93], [0.0, 15.61, 10.93], [1.95, 17.56, 10.89], [1.95, 17.56, 12.83], [0.0, 17.56, 12.83], [1.95, 15.61, 12.83], [0.0, 15.61, 14.78], [1.95, 17.56, 14.78], [1.95, 17.56, 16.73], [0.0, 17.56, 16.73], [1.95, 15.61, 16.73], [0.0, 15.61, 18.68], [1.95, 17.56, 18.68], [1.92, 17.58, 20.61], [0.0, 17.55, 20.61], [1.96, 15.6, 20.61], [3.87, 15.63, 22.65], [1.93, 17.54, 22.55], [1.86, 17.61, 24.41], [3.89, 17.53, 24.4], [1.97, 15.59, 24.5], [2.75, 5.43, 39.13], [0.8, 4.36, 37.86], [2.75, 3.31, 35.65], [2.75, 5.5, 34.39], [0.8, 4.4, 32.2], [2.75, 3.33, 30.93], [2.75, 5.55, 28.75], [0.78, 4.53, 27.42], [0.8, 2.18, 39.13], [2.75, 1.11, 37.86], [0.8, 0.06, 35.65], [0.8, 2.25, 34.39], [2.75, 1.15, 32.2], [0.81, 0.08, 30.93], [0.76, 2.33, 28.66], [2.71, 1.3, 27.35], [2.75, 18.43, 39.13], [0.8, 17.37, 37.86], [2.75, 16.32, 35.65], [2.75, 18.51, 34.39], [0.8, 17.41, 32.2], [2.74, 16.33, 30.93], [2.82, 18.58, 28.57], [0.91, 17.48, 27.3], [0.8, 15.18, 39.13], [2.75, 14.12, 37.86], [0.8, 13.07, 35.65], [0.8, 15.26, 34.39], [2.75, 14.16, 32.2], [0.81, 13.08, 30.93], [0.78, 15.28, 28.56], [2.68, 14.14, 27.34], [2.75, 11.93, 39.13], [0.8, 10.86, 37.86], [2.75, 9.82, 35.65], [2.75, 12.0, 34.39], [0.8, 10.91, 32.2], [2.75, 9.83, 30.94], [2.73, 12.02, 28.7], [0.81, 10.91, 27.44], [0.8, 8.68, 39.13], [2.75, 7.61, 37.86], [0.8, 6.57, 35.65], [0.8, 8.75, 34.39], [2.75, 7.66, 32.2], [0.8, 6.58, 30.94], [0.82, 8.78, 28.79], [2.77, 7.73, 27.49]], "largest_force_eV_per_A": 0.07}, "notes_on_the_results": {"warnings": ["Alone, the slab of SrTiO₃ has states deep in its gap, as a face that isn't fully reconstructed does. Its bare levels, the dipole and the work may therefore be far from a real surface's, and so may the line-up where the crystals hardly bond.", "As has few states at its Fermi level, which its faces, strain or doping can therefore move, and it's calculated without spin–orbit coupling."]}, "run_times": ["structure search with the learned potential PET-MAD and D3 (173 atoms): 576 s on 16 vCPUs (AMD EPYC).", "r²SCAN+rVV10 potentials and edges of a bulk crystal in our DFT code (5 atoms): 4 s on 16 vCPUs (AMD EPYC).", "HSE06 band edges of a bulk crystal in our DFT code (5 atoms): 5 s on 16 vCPUs (Intel Xeon).", "r²SCAN+rVV10 relaxation of a slab in our DFT code, 5 runs (48 to 173 atoms): 88 to 1,916 s each on 16 vCPUs (Intel Xeon).", "r²SCAN+rVV10 single point of a slab in our DFT code, 4 runs (125 to 173 atoms): 312 to 1,223 s each on 60 vCPUs (Intel Xeon).", "r²SCAN+rVV10 single point of a slab in our DFT code (48 atoms): 119 s on 16 vCPUs (Intel Xeon)."]}